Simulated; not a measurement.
{"material": "P6/mmm ThNi₂(10-11) on Fm-3m RbH(100)", "family": "metals on semiconductors and insulators", "design": {"substrate": "RbH", "film": "ThNi2", "fit": 1}, "method": "One abrupt interface between two stoichiometric slabs in vacuum, at 0 K, with the film strained to the substrate. Indices are on the axes of each space group's standard setting. Each crystal was relaxed beforehand in r²SCAN+rVV10 in VASP. The learned potential PET-MAD ranked its faces and endings, and with D3 chose the arrangement, and but for magnetic metals and some other magnets set the film's thinning and inner displacements and each slab's far face, which DFT holds as they are. r²SCAN+rVV10 in our DFT code (PAW, 480 eV, dipole correction) relaxed up to 6 Å on each side of the interface, and the same atoms of each slab alone, for up to three pairs of endings. The values are those of the pair with the highest work of separation less the cost of its two cuts, which is the potential's less what the bare slabs gain in DFT. Band edges are those of the unstrained bulk crystals in HSE06, plus any spin–orbit shift from r²SCAN in VASP, lined up by the atoms' potentials in each slab's middle, and followed to the interface along any field there.", "check_against_measurements": {"summary": "The barriers were compared with published measurements on 249 pairs, whatever face was measured and with a pair's two barriers related by its measured gap, and were 0.45 eV off for electrons and 0.53 for holes (root mean square), with the largest misses on wide gaps. Their differences between two substrates under one metal beat predicting none, though for electrons only narrowly without the gaps of over 5 eV, but those between two metals on one substrate didn't: they were 0.44 eV off against 0.38, though 70% of those measured at 0.2 eV or more had the right sign. The works were compared with those of 62 pairs, mostly from liquid drops on ceramics or glass and then raised by 28% (the median by which the solid metals' calculated surface energies exceed their liquids' measured surface tensions), and were 0.76 J/m² too high on average, most of all on nitrides, SiC and diamond, and their differences were worse than predicting none (1.04 against 0.54 J/m²). The dipole is unchecked. Where two metals' barriers were calculated to differ by 0.65 eV or more, the measured difference was typically a third of that, so a ranking of metals is the calculation's, and may not hold in real contacts. The 25 electron barriers that were calculated at 0.6 eV or less, with 1.5 eV or more for holes, were 0.5 eV too low on average. About a fifth of the library was added after this comparison: most of its magnets, ordered alloys and semimetals, every crystal of over 24 atoms, and those with Pr, Nd or a noble gas. Eleven electron barriers with those metals, seven of them Cr's, were then 0.77 eV off, or 0.43 without Cr on BN, which was 2.2 eV too low. Three more were stopped unfinished.", "properties": {"electron barrier": {"bar": "missed, with an error in a change of substrate of 0.63 eV, against a bar of 0.40 and 1.31 for predicting no change", "least_change_taken_as_resolved": "0.65 eV"}, "hole barrier": {"bar": "missed, with an error in a change of substrate of 0.80 eV, against a bar of 0.40 and 1.71 for predicting no change", "least_change_taken_as_resolved": "0.8 eV"}}, "failed": {"a barrier's change between two metals on one substrate": "an error of 0.44 eV, against a bar of 0.40 and 0.38 for predicting no change", "work of separation": "an error in a change of 1.04 J/m², against a bar of 0.45 and 0.54 for predicting no change"}}, "known_limit": "Against measurements of liquid metals on crystals with a gap, this method's works of separation did worse than predicting no change. They are those of ideal, clean faces, and can be many times the measured ones, above all on diamond, SiC and nitrides. Our DFT code often warns that a k-mesh, which is shifted off Γ, lacks the crystal's symmetry. For 107 bulk crystals with that warning, the HSE06 gaps were within 0.1 eV of VASP's. Its effect on the slabs is untested.", "warnings": ["Nothing tests how far the two crystals would react in time, or whether this interface could be grown. Other faces, endings or oxygen contents can give very different values."], "caution": "Some of these results are doubtful; see the notes after them.", "substrate": {"formula": "RbH", "space_group": "Fm-3m", "lattice_lengths_A": [5.961, 5.961, 5.961], "face": "(100)", "cells_in_the_ending": 1, "outer_planes_before_relaxing": "RbH, RbH at 3.0 Å", "on_the_relaxed_bare_face": "each element's outermost atom lies at a depth of 0.0 Å for Rb and 0.1 Å for H", "hse06_gap_eV": 3.9, "r2scan_rvv10_gap_without_spin_orbit_coupling_eV": 3.24, "spin_orbit_coupling_included": true, "bare_ionisation_energy_eV": 3.99, "bare_electron_affinity_eV": 0.09}, "film": {"formula": "ThNi2", "space_group": "P6/mmm", "lattice_lengths_A": [4.066, 4.066, 3.759], "face": "(10-11)", "cells_in_the_ending": 1, "outer_planes_before_relaxing": "Ni, Th at 0.4 Å, Ni at 0.9 Å, Ni at 2.6 Å", "on_the_relaxed_bare_face": "each element's outermost atom lies at a depth of 0.0 Å for Ni and 0.2 Å for Th", "note": "The lattice lengths are the unstrained crystal's, and the bare levels the strained film's.", "bare_work_function_eV": 3.49}, "fit": "4 cells of ThNi₂(10-11) on 5 of RbH(100), with [1-210] along [011], in 88.8 Å² and 130 atoms; the film is strained by +3.7% and +2.3% in the plane and −4.6% along its normal", "values": {"electron_barrier_eV": 0.49, "hole_barrier_eV": 3.41, "work_of_separation_J_per_m2": 0.67, "shortest_distance_across_A": 1.6, "interface_dipole_eV": 2.91}, "standard_errors": {}, "definitions": {"electron_barrier_eV": "The substrate's conduction edge less the Fermi level.", "hole_barrier_eV": "The Fermi level less the substrate's valence edge.", "work_of_separation_J_per_m2": "The energy to part the interface into two relaxed slabs, with the film still strained.", "shortest_distance_across_A": "The shortest distance between an atom of the substrate and one of the film.", "interface_dipole_eV": "How far joining raises the film's levels against the substrate's, from where a common vacuum level puts them."}, "search": ["the learned potential PET-MAD, with D3's dispersion, relaxed 32 placings, and has a work of separation of 0.68 J/m² for this one", "RbH ends, before relaxing and in one cell of its face, in RbH, RbH at 3.0 Å", "ThNi₂ ends, before relaxing and in one cell of its face, in Ni, Th at 0.4 Å, Ni at 0.9 Å, Ni at 2.6 Å"], "other_endings": [], "bonding": "shortest distance across 1.60 Å (Ni–H, the film's atom first); contacts within 1.17 times their covalent radii and 0.7 Å of both atoms' shortest: Ni–H 1.1 per nm² at 1.60 Å, Th–H 3.4 per nm² at 2.48–2.58 Å, Ni–Rb 9.0 per nm² at 3.20–3.67 Å", "structure": {"cell_A": [[4.215, 0.0, 0.0], [0.0, 21.074, 0.0], [0.0, 0.0, 44.8]], "symbols": "Rb H Rb H Rb H Rb H Rb H Rb H Rb H Rb H Rb H Rb H Rb H Rb H Rb H Rb H Rb H Rb H Rb H Rb H Rb H Rb H Rb H Rb H Rb H Rb H Rb H Rb H Rb H Rb H Rb H Rb H Rb H Rb H Rb H Rb H Rb H Ni Th Ni Ni Th Ni Ni Th Ni Ni Th Ni Ni Th Ni Ni Th Ni Ni Th Ni Ni Th Ni Ni Th Ni Ni Th Ni Ni Th Ni Ni Th Ni Ni Th Ni Ni Th Ni Ni Th Ni Ni Th Ni Ni Th Ni Ni Th Ni Ni Th Ni Ni Th Ni", "substrate_atoms": 70, "positions_from_the_learned_potential_A": [[4.21, 21.07, 6.89], [2.1, 2.1, 6.97], [2.12, 2.12, 9.87], [4.21, 0.0, 9.86], [0.0, 0.0, 12.85], [2.11, 2.11, 12.85], [2.11, 2.11, 15.84], [0.0, 0.0, 15.84], [0.0, 0.0, 18.82], [2.11, 2.11, 18.82], [2.08, 2.17, 21.68], [0.02, 0.05, 22.03], [3.99, 0.63, 25.06], [1.9, 2.75, 25.54], [4.21, 4.21, 6.89], [2.1, 6.32, 6.97], [2.12, 6.33, 9.87], [4.21, 4.22, 9.86], [0.0, 4.21, 12.85], [2.11, 6.32, 12.85], [2.11, 6.32, 15.84], [0.0, 4.21, 15.84], [0.0, 4.21, 18.82], [2.11, 6.32, 18.82], [2.07, 6.31, 21.57], [4.18, 4.15, 21.78], [4.08, 4.6, 24.7], [2.01, 6.47, 24.19], [4.21, 8.43, 6.89], [2.1, 10.53, 6.97], [2.12, 10.55, 9.87], [4.21, 8.43, 9.86], [0.0, 8.43, 12.85], [2.11, 10.54, 12.85], [2.11, 10.54, 15.84], [0.0, 8.43, 15.84], [0.0, 8.43, 18.82], [2.11, 10.54, 18.82], [2.07, 10.52, 21.6], [4.17, 8.57, 21.82], [4.16, 8.11, 24.68], [1.81, 9.19, 26.7], [4.21, 12.64, 6.89], [2.1, 14.75, 6.97], [2.12, 14.76, 9.87], [4.21, 12.65, 9.86], [0.0, 12.64, 12.85], [2.11, 14.75, 12.85], [2.11, 14.75, 15.84], [0.0, 12.64, 15.84], [0.0, 12.64, 18.82], [2.11, 14.75, 18.82], [2.11, 14.66, 21.85], [4.18, 12.55, 21.99], [3.93, 12.18, 25.04], [1.81, 13.89, 25.55], [4.21, 16.86, 6.89], [2.1, 18.96, 6.97], [2.12, 18.98, 9.87], [4.21, 16.86, 9.86], [0.0, 16.86, 12.85], [2.11, 18.97, 12.85], [2.11, 18.97, 15.84], [0.0, 16.86, 15.84], [0.0, 16.86, 18.82], [2.11, 18.97, 18.82], [2.19, 19.01, 21.87], [0.03, 16.8, 22.13], [1.6, 16.81, 25.06], [3.75, 18.83, 25.57], [3.88, 0.25, 37.91], [1.77, 2.38, 37.65], [1.78, 20.45, 37.43], [3.88, 2.98, 35.78], [3.87, 21.02, 35.28], [1.77, 2.24, 34.93], [1.77, 0.59, 33.27], [3.87, 2.83, 32.88], [3.88, 20.88, 32.48], [3.88, 19.2, 30.86], [1.76, 0.41, 30.47], [3.89, 2.66, 29.98], [3.92, 0.97, 28.37], [1.81, 3.23, 27.99], [1.81, 0.07, 27.87], [3.88, 10.79, 37.91], [1.77, 12.91, 37.65], [1.78, 9.91, 37.43], [3.88, 13.52, 35.78], [3.87, 10.48, 35.28], [1.77, 12.77, 34.93], [1.77, 11.13, 33.27], [3.87, 13.37, 32.88], [3.88, 10.34, 32.48], [3.89, 8.68, 30.86], [1.77, 11.01, 30.45], [3.88, 13.24, 29.97], [3.88, 11.53, 28.36], [1.78, 13.84, 27.99], [1.77, 10.56, 27.6], [1.77, 5.52, 37.91], [3.88, 7.64, 37.65], [3.89, 4.64, 37.43], [1.77, 8.25, 35.78], [1.76, 5.21, 35.28], [3.88, 7.5, 34.93], [3.87, 5.86, 33.27], [1.77, 8.1, 32.88], [1.77, 5.07, 32.48], [1.78, 3.38, 30.86], [3.9, 5.66, 30.44], [1.79, 7.85, 30.03], [1.74, 6.23, 28.28], [3.87, 8.65, 28.19], [3.85, 5.43, 27.83], [1.77, 16.05, 37.91], [3.88, 18.18, 37.65], [3.89, 15.18, 37.43], [1.77, 18.78, 35.78], [1.76, 15.75, 35.28], [3.88, 18.04, 34.93], [3.87, 16.4, 33.27], [1.77, 18.63, 32.88], [1.77, 15.61, 32.48], [1.78, 13.94, 30.85], [3.87, 16.24, 30.48], [1.77, 18.5, 29.99], [1.74, 16.81, 28.38], [3.83, 19.05, 27.98], [3.85, 15.91, 27.86]], "relaxed_positions_A": [[4.21, 21.07, 6.89], [2.1, 2.1, 6.97], [2.12, 2.12, 9.87], [4.21, 0.0, 9.86], [0.0, 0.0, 12.85], [2.11, 2.11, 12.85], [2.11, 2.11, 15.84], [0.0, 0.0, 15.84], [0.0, 0.0, 18.82], [2.11, 2.11, 18.82], [2.07, 2.17, 21.83], [0.01, 0.06, 21.94], [4.0, 0.63, 25.1], [1.91, 2.74, 25.46], [4.21, 4.21, 6.89], [2.1, 6.32, 6.97], [2.12, 6.33, 9.87], [4.21, 4.22, 9.86], [0.0, 4.21, 12.85], [2.11, 6.32, 12.85], [2.11, 6.32, 15.84], [0.0, 4.21, 15.84], [0.0, 4.21, 18.82], [2.11, 6.32, 18.82], [2.07, 6.29, 21.55], [4.17, 4.15, 21.7], [4.07, 4.61, 24.73], [2.02, 6.45, 24.14], [4.21, 8.43, 6.89], [2.1, 10.53, 6.97], [2.12, 10.55, 9.87], [4.21, 8.43, 9.86], [0.0, 8.43, 12.85], [2.11, 10.54, 12.85], [2.11, 10.54, 15.84], [0.0, 8.43, 15.84], [0.0, 8.43, 18.82], [2.11, 10.54, 18.82], [2.06, 10.51, 21.67], [4.17, 8.52, 21.72], [4.16, 8.08, 24.65], [1.81, 9.2, 26.66], [4.21, 12.64, 6.89], [2.1, 14.75, 6.97], [2.12, 14.76, 9.87], [4.21, 12.65, 9.86], [0.0, 12.64, 12.85], [2.11, 14.75, 12.85], [2.11, 14.75, 15.84], [0.0, 12.64, 15.84], [0.0, 12.64, 18.82], [2.11, 14.75, 18.82], [2.11, 14.65, 21.99], [4.18, 12.56, 21.86], [3.92, 12.18, 25.09], [1.81, 13.94, 25.51], [4.21, 16.86, 6.89], [2.1, 18.96, 6.97], [2.12, 18.98, 9.87], [4.21, 16.86, 9.86], [0.0, 16.86, 12.85], [2.11, 18.97, 12.85], [2.11, 18.97, 15.84], [0.0, 16.86, 15.84], [0.0, 16.86, 18.82], [2.11, 18.97, 18.82], [2.18, 19.0, 22.02], [0.04, 16.81, 22.0], [1.61, 16.85, 25.14], [3.75, 18.85, 25.53], [3.89, 0.25, 37.91], [1.77, 2.38, 37.66], [1.78, 20.45, 37.44], [3.88, 2.98, 35.79], [3.88, 21.02, 35.29], [1.78, 2.24, 34.94], [1.77, 0.59, 33.27], [3.88, 2.83, 32.88], [3.88, 20.88, 32.49], [3.86, 19.21, 30.87], [1.77, 0.44, 30.46], [3.9, 2.74, 29.95], [3.89, 0.95, 28.4], [1.82, 3.24, 28.0], [1.78, -0.01, 27.89], [3.89, 10.79, 37.91], [1.77, 12.92, 37.66], [1.78, 9.91, 37.44], [3.88, 13.52, 35.79], [3.88, 10.48, 35.29], [1.78, 12.78, 34.94], [1.77, 11.13, 33.27], [3.88, 13.37, 32.88], [3.88, 10.34, 32.49], [3.88, 8.7, 30.87], [1.77, 11.01, 30.42], [3.88, 13.31, 29.94], [3.89, 11.49, 28.37], [1.77, 13.88, 28.02], [1.77, 10.52, 27.56], [1.78, 5.52, 37.91], [3.88, 7.65, 37.66], [3.89, 4.64, 37.44], [1.78, 8.25, 35.79], [1.77, 5.21, 35.29], [3.89, 7.51, 34.94], [3.88, 5.86, 33.27], [1.77, 8.1, 32.88], [1.77, 5.07, 32.49], [1.79, 3.41, 30.86], [3.89, 5.68, 30.43], [1.78, 7.88, 30.03], [1.78, 6.21, 28.35], [3.87, 8.66, 28.18], [3.89, 5.29, 27.85], [1.78, 16.06, 37.91], [3.88, 18.18, 37.66], [3.89, 15.18, 37.44], [1.78, 18.79, 35.79], [1.77, 15.75, 35.29], [3.89, 18.04, 34.94], [3.88, 16.4, 33.27], [1.77, 18.64, 32.88], [1.77, 15.61, 32.49], [1.77, 13.94, 30.87], [3.87, 16.25, 30.47], [1.75, 18.56, 29.98], [1.74, 16.8, 28.42], [3.84, 19.07, 28.0], [3.85, 15.86, 27.88]], "largest_force_eV_per_A": 0.035}, "notes_on_the_results": {"warnings": ["The joined cell has rearranged, moving an atom of H in RbH by 2.3 Å, and another search could end elsewhere.", "The crystals have begun to react or mix, and the values include that. These atoms have lost at least half of their shortest bonds to their own crystal, and are bonded to the other: 1 H of RbH (from Rb to Ni)."]}, "run_times": ["structure search with the learned potential PET-MAD and D3 (130 atoms): 171 s on 16 vCPUs (AMD EPYC).", "r²SCAN+rVV10 potentials and edges of a bulk crystal in our DFT code (2 atoms): 5 s on 16 vCPUs (AMD EPYC).", "HSE06 band edges of a bulk crystal in our DFT code (2 atoms): 5 s on 16 vCPUs (AMD EPYC).", "r²SCAN+rVV10 relaxation of a slab in our DFT code (130 atoms): 5,001 s on 16 vCPUs (AMD EPYC).", "r²SCAN+rVV10 single point of a slab in our DFT code, 3 runs (60 to 130 atoms): 39 to 498 s each on 16 vCPUs (AMD EPYC, Intel Xeon).", "r²SCAN+rVV10 relaxation of a slab in our DFT code, 2 runs (60 to 70 atoms): 47 to 185 s each on 16 vCPUs (AMD EPYC)."]}